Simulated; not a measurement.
{"series": "Adsorption of Ta(NMe2)5 on monoclinic HfO₂(-111)", "what_changes": "how the surface is ended", "about": "These values are gathered from the members' own records, and the series may have further members that aren't given here. A pair of members is compared in the methods that have both. The methods disagree on it if two put it in opposite orders, each by more than any stated margin, and it's otherwise too close to tell if one is within that margin. Signs are counted likewise. A percentage is null where the mean size is within the margin. Agreement between methods doesn't show that they're right.", "quantities": [{"quantity": "adsorption energy, in eV", "methods_and_checks": ["Plane-wave PAW DFT, with one adsorbate in a periodic slab's cell. A learned potential proposed the poses, r²SCAN+rVV10 relaxed the best, and the other functionals took its lowest structure, which they relaxed again on metals and left as it was elsewhere, so another form may be lower in them. Each value is for the lowest structure found in which the adsorbate stays whole, counted from the clean slab and the free adsorbate, and is negative for binding. A member that reacted in every start, or in effect in its lowest structure, is missing. Reactions weren't searched for and no barrier was calculated, so a member with no remark on a lower product may be only metastable too. Members can also differ in their cell, as each one's coverage shows, and unlike surfaces in their slab's thickness and in how fully they're ended."], "members": [{"member": "bare monoclinic HfO₂(-111)", "note": "0.8 per nm²; Ta bonded to the surface's O at 1.99 Å, with 2 Ta–N bonds much stretched; its class is unchecked against measurements; its own record has a doubt", "r²SCAN+rVV10": -2.6, "rev-vdW-DF2": -1.94, "RPBE-D3": -1.98, "HSE06-D3": -2.8, "ωB97M-V": -2.93}, {"member": "chlorinated monoclinic HfO₂(-111), with 2.3 terminal Cl and 6.9 bridging Cl per nm²", "note": "0.8 per nm²; no bond to the surface; its class is unchecked against measurements", "r²SCAN+rVV10": -0.75, "rev-vdW-DF2": -0.65, "RPBE-D3": -0.73, "HSE06-D3": -0.92, "ωB97M-V": -0.87}, {"member": "fluorinated monoclinic HfO₂(-111), with 18.3 F per nm²", "note": "0.8 per nm²; N bonded to the surface's Hf at 2.28 Å, with 2 Hf–O and 5 Hf–F bonds of the slab opened; counted from a metastable form of the clean slab; its class is unchecked against measurements", "r²SCAN+rVV10": -1.9, "rev-vdW-DF2": -1.84, "RPBE-D3": -2.23, "HSE06-D3": -2.24, "ωB97M-V": -2.0}, {"member": "hydroxylated monoclinic HfO₂(-111), with 2.3 terminal OH and 2.3 bridging OH per nm²", "note": "0.8 per nm²; Ta bonded to the surface's O at 2.29 Å, hydrogen-bonded; the search also met a lower product of a reaction, at -2.34 eV in r²SCAN+rVV10; its class is unchecked against measurements", "r²SCAN+rVV10": -1.55, "rev-vdW-DF2": -1.1, "RPBE-D3": -1.23, "HSE06-D3": -1.71, "ωB97M-V": -1.62}, {"member": "hydroxylated monoclinic HfO₂(-111), with 2.3 terminal OH, 2.3 bridging OH and 2.3 H₂O per nm²", "note": "0.8 per nm²; hydrogen-bonded; its class is unchecked against measurements", "r²SCAN+rVV10": -0.96, "rev-vdW-DF2": -0.74, "RPBE-D3": -0.93, "HSE06-D3": -1.14, "ωB97M-V": -1.0}], "agreement": {"margin": 0.05, "all methods": {"on_each_member's_sign": {"agree": 5, "disagree": 0}, "on_each_pair's_order": {"agree": 9, "disagree": 1}}, "rev-vdW-DF2 against r²SCAN+rVV10": {"on_each_member's_sign": {"agree": 5, "disagree": 0}, "on_each_pair's_order": {"agree": 10, "disagree": 0}, "mean_difference": 0.298, "mean_absolute_difference_as_percent_of_the_mean_size": 19.2, "mean_absolute_difference_in_changes_between_members_as_percent_of_their_mean_size": 33.4}, "RPBE-D3 against r²SCAN+rVV10": {"on_each_member's_sign": {"agree": 5, "disagree": 0}, "on_each_pair's_order": {"agree": 9, "disagree": 1}, "mean_difference": 0.132, "mean_absolute_difference_as_percent_of_the_mean_size": 17.0, "mean_absolute_difference_in_changes_between_members_as_percent_of_their_mean_size": 47.4}, "HSE06-D3 against r²SCAN+rVV10": {"on_each_member's_sign": {"agree": 5, "disagree": 0}, "on_each_pair's_order": {"agree": 10, "disagree": 0}, "mean_difference": -0.21, "mean_absolute_difference_as_percent_of_the_mean_size": 13.5, "mean_absolute_difference_in_changes_between_members_as_percent_of_their_mean_size": 8.4}, "ωB97M-V against r²SCAN+rVV10": {"on_each_member's_sign": {"agree": 5, "disagree": 0}, "on_each_pair's_order": {"agree": 10, "disagree": 0}, "mean_difference": -0.132, "mean_absolute_difference_as_percent_of_the_mean_size": 8.5, "mean_absolute_difference_in_changes_between_members_as_percent_of_their_mean_size": 13.6}}}]}